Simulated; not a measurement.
{"material": "Im-3 IrAs₃(110) on Fm-3m BaF₂(110)", "family": "junctions of semiconductors and insulators", "design": {"substrate": "BaF2", "film": "IrAs3", "fit": 1}, "method": "One abrupt interface between two stoichiometric slabs in vacuum, at 0 K, with the film strained to the substrate. Each crystal was relaxed beforehand in r²SCAN+rVV10 in VASP. The learned potential PET-MAD ranked its faces and endings, and with D3 chose the arrangement, and but for a ferromagnet set the film's thinning and inner displacements and each slab's far face, which DFT holds as they are. r²SCAN+rVV10 in our DFT code (PAW, 480 eV, dipole correction) relaxed up to 6 Å on each side of the interface, and the same atoms of each slab alone, for up to three pairs of endings. The values are those of the pair with the highest work of separation less what its two cuts cost in the potential. Band edges are those of the unstrained bulk crystals in HSE06, plus any spin–orbit shift from r²SCAN in VASP, lined up by the atoms' potentials in each slab's middle, and followed to the interface along any field there.", "check_against_measurements": {"summary": "The valence offsets were compared with published measurements on 103 pairs, whatever face was measured, and the conduction offsets on 40, many of them derived from measured gaps. They were 0.91 and 0.93 eV off (root mean square). Half of the valence offsets were within 0.38 eV, but 19 missed by over 1 eV, and the worst by 3.9 eV. Sorted afterwards, those with a face that is said to be made neutral by a partly filled plane, or with a warning of a field, did no better than predicting no change, and those with a gap of over 6 eV were about 1.2 eV off. The work and the dipole are unchecked. About a fifth of the library was added after this comparison: most of its magnets, ordered alloys and semimetals, every crystal of over 24 atoms, and those with Pr, Nd or a noble gas.", "properties": {"valence offset": {"bar": "missed, with a mean error in a change of 0.92 eV, against a bar of 0.35 and 1.76 for predicting no change", "least_change_taken_as_resolved": "0.95 eV"}, "conduction offset": {"bar": "missed, with a mean error in a change of 0.70 eV, against a bar of 0.35 and 1.42 for predicting no change", "least_change_taken_as_resolved": "0.95 eV"}}}, "known_limit": "An outer plane is only partly filled on IrAs₃(110) (which keeps Ir of a plane of Ir₂). Such a face's bare levels may be far from a real surface's, and so may the line-up where the crystals hardly bond. The comparison with measurements didn't count these among its partly filled polar planes. Where a line on other endings gives only their values, their warnings weren't printed. Such an ending may have a field, charge in its bands, next to no gap or rearranged atoms, as about half of those in a test of junctions did. Our DFT code often warns that a k-mesh, which is shifted off Γ, lacks the crystal's symmetry. For 107 bulk crystals with that warning, the HSE06 gaps were within 0.1 eV of VASP's. Its effect on the slabs is untested.", "warnings": ["Nothing tests whether the two crystals would react, or whether this interface could be grown. Other faces, endings or oxygen contents can give very different values."], "caution": "Some of these results are doubtful; see the notes after them.", "substrate": {"formula": "BaF2", "space_group": "Fm-3m", "lattice_lengths_A": [6.155, 6.155, 6.155], "face": "(110)", "cells_in_the_ending": 1, "outer_planes_before_relaxing": "BaF₂, BaF₂ at 2.2 Å", "hse06_gap_eV": 8.84, "spin_orbit_coupling_included": true, "bare_ionisation_energy_eV": 8.22, "bare_electron_affinity_eV": -0.62}, "film": {"formula": "IrAs3", "space_group": "Im-3", "lattice_lengths_A": [8.492, 8.492, 8.492], "face": "(110)", "cells_in_the_ending": 1, "outer_planes_before_relaxing": "Ir, As₂ at 0.9 Å, As at 1.2 Å, As₂ at 2.1 Å", "hse06_gap_eV": 0.73, "spin_orbit_coupling_included": true, "bare_ionisation_energy_eV": 4.15, "bare_electron_affinity_eV": 3.42}, "fit": "1 cell of IrAs₃(110) on 2 of BaF₂(110), with [1-11] along [1-1-2], in 53.6 Å² and 118 atoms; the film is strained by +2.5% and +2.5% in the plane and −1.4% along its normal", "values": {"valence_offset_eV": 5.95, "conduction_offset_eV": -2.16, "work_of_separation_J_per_m2": 0.61, "shortest_distance_across_A": 2.19, "interface_dipole_eV": 1.88, "alignment": "straddling (type I), with the lower conduction edge in IrAs₃ and the higher valence edge in IrAs₃"}, "standard_errors": {}, "definitions": {"valence_offset_eV": "The film's valence edge less the substrate's.", "conduction_offset_eV": "The film's conduction edge less the substrate's.", "work_of_separation_J_per_m2": "The energy to part the interface into two relaxed slabs, with the film still strained.", "shortest_distance_across_A": "The shortest distance between an atom of the substrate and one of the film.", "interface_dipole_eV": "How far joining raises the film's levels against the substrate's, from where a common vacuum level puts them."}, "search": ["the learned potential PET-MAD, with D3's dispersion, relaxed 32 placings of 2 pairs of endings, and has a work of separation of 0.67 J/m² for this one", "BaF₂ ends, before relaxing and in one cell of its face, in BaF₂, BaF₂ at 2.2 Å", "IrAs₃ ends, before relaxing and in one cell of its face, in Ir, As₂ at 0.9 Å, As at 1.2 Å, As₂ at 2.1 Å"], "other_endings": ["in the same DFT with IrAs₃ ending in IrAs, As₂ at 0.9 Å, As at 1.8 Å, As₂ at 2.1 Å, which ranks 0.15 J/m² behind: valence offset +6.05 eV, conduction offset −2.06 eV, dipole +2.26 eV and work of separation 0.61 J/m²"], "bonding": "shortest distance across 2.19 Å (Ir–F, the film's atom first); contacts within 1.17 times their covalent radii and 0.7 Å of both atoms' shortest: Ir–F 3.7 per nm² at 2.19–2.29 Å, As–Ba 3.7 per nm² at 3.30–3.44 Å", "structure": {"cell_A": [[4.352, 6.155, 0.0], [-4.352, 6.155, 0.0], [0.0, 0.0, 56.0]], "symbols": "Ba F F Ba F F Ba F F Ba F F Ba F F Ba F F Ba F F Ba F F Ba F F Ba F F Ba F F Ba F F Ba F F Ba F F Ba F F Ba F F Ba F F Ba F F Ir As As As As As As Ir Ir As As As As As As Ir Ir As As As As As As Ir Ir As As As As As As Ir Ir As As As As As As Ir Ir As As As As As As Ir Ir As As As As As As Ir Ir As As As As As As Ir", "substrate_atoms": 54, "positions_from_the_learned_potential_A": [[4.35, 6.16, 6.78], [-2.18, 7.58, 6.7], [2.18, 4.73, 6.69], [2.17, 3.08, 8.76], [-0.0, 4.63, 8.84], [0.0, 1.53, 8.84], [4.35, 6.16, 11.03], [-2.18, 7.7, 11.0], [2.18, 4.61, 11.0], [-2.18, 9.23, 13.2], [0.0, 4.62, 13.2], [0.0, 1.54, 13.2], [0.0, 0.0, 15.38], [-2.18, 7.69, 15.38], [2.18, 4.62, 15.38], [2.18, 3.08, 17.55], [0.0, 4.62, 17.55], [0.0, 1.54, 17.55], [0.0, 0.0, 19.74], [-2.18, 7.7, 19.76], [2.19, 4.62, 19.76], [-2.17, 9.23, 21.9], [0.04, 4.57, 21.89], [0.1, 1.5, 22.0], [-4.34, 6.14, 24.16], [-2.19, 7.84, 24.17], [2.19, 4.47, 24.57], [-0.0, 6.16, 6.78], [2.18, 7.58, 6.7], [-2.18, 4.73, 6.69], [2.17, 9.23, 8.76], [-0.0, 10.78, 8.84], [0.0, 7.68, 8.84], [-0.0, 6.16, 11.03], [2.18, 7.7, 11.0], [-2.18, 4.61, 11.0], [-2.18, 3.08, 13.2], [0.0, 10.77, 13.2], [-0.0, 7.69, 13.2], [0.0, 6.16, 15.38], [2.18, 7.69, 15.38], [-2.18, 4.62, 15.38], [-2.18, 3.08, 17.55], [0.0, 10.77, 17.55], [-0.0, 7.69, 17.55], [-0.0, 6.15, 19.69], [2.18, 7.69, 19.76], [-2.19, 4.62, 19.77], [2.17, 9.21, 21.94], [-0.07, 10.8, 22.04], [-0.07, 7.67, 21.92], [0.02, 6.06, 23.96], [2.21, 7.31, 23.66], [-2.19, 4.76, 23.94], [2.25, 9.04, 49.31], [-1.21, 4.99, 48.81], [1.22, 4.6, 48.76], [0.05, 8.91, 48.49], [-1.22, 1.86, 47.44], [1.25, 2.09, 47.53], [0.0, 10.77, 46.77], [2.15, 5.84, 46.71], [-2.17, 5.93, 46.72], [0.02, 7.1, 46.65], [1.22, 3.82, 45.72], [-1.28, 3.84, 45.75], [-0.01, 8.91, 44.94], [-3.05, 6.82, 44.59], [3.03, 6.8, 44.58], [-2.19, 8.98, 43.73], [2.16, 8.98, 43.73], [3.03, 4.99, 42.88], [-3.04, 5.0, 42.89], [-0.01, 2.88, 42.54], [-1.26, 8.02, 41.67], [1.25, 8.04, 41.66], [-0.01, 4.68, 40.81], [-2.19, 5.9, 40.77], [2.17, 5.9, 40.77], [-0.01, 0.98, 40.73], [1.24, 9.94, 39.87], [-1.27, 9.92, 39.88], [-0.01, 2.78, 39.0], [1.3, 6.82, 38.66], [-1.33, 6.81, 38.65], [2.16, 8.98, 37.81], [-2.19, 8.98, 37.81], [-1.32, 4.99, 36.96], [1.31, 5.0, 36.97], [-0.01, 9.04, 36.62], [-1.26, 1.87, 35.75], [1.25, 1.88, 35.75], [-0.01, 10.83, 34.89], [2.17, 5.9, 34.85], [-2.19, 5.9, 34.85], [-0.01, 7.14, 34.82], [1.24, 3.78, 33.95], [-1.27, 3.77, 33.96], [-0.01, 8.93, 33.08], [-3.05, 6.82, 32.74], [3.02, 6.81, 32.74], [-2.19, 8.98, 31.89], [2.16, 8.98, 31.89], [3.03, 5.0, 31.03], [-3.05, 4.99, 31.05], [-0.01, 2.89, 30.68], [-1.31, 7.99, 29.84], [1.19, 7.98, 29.93], [0.03, 4.69, 28.95], [-2.18, 5.88, 28.93], [2.16, 5.98, 28.91], [0.02, 1.04, 28.84], [1.19, 9.73, 28.12], [-1.3, 9.94, 28.04], [0.15, 2.86, 27.08], [1.23, 7.31, 26.97], [-1.22, 6.87, 26.91], [-2.05, 8.93, 26.06]], "relaxed_positions_A": [[4.35, 6.16, 6.78], [-2.18, 7.58, 6.7], [2.18, 4.73, 6.69], [2.17, 3.08, 8.76], [-0.0, 4.63, 8.84], [0.0, 1.53, 8.84], [4.35, 6.16, 11.03], [-2.18, 7.7, 11.0], [2.18, 4.61, 11.0], [-2.18, 9.23, 13.2], [0.0, 4.62, 13.2], [0.0, 1.54, 13.2], [0.0, 0.0, 15.38], [-2.18, 7.69, 15.38], [2.18, 4.62, 15.38], [2.18, 3.08, 17.55], [0.0, 4.62, 17.55], [0.0, 1.54, 17.55], [0.01, 0.01, 19.77], [-2.17, 7.71, 19.73], [2.19, 4.62, 19.73], [-2.15, 9.24, 21.9], [0.04, 4.55, 21.85], [0.12, 1.5, 21.98], [-4.32, 6.15, 24.19], [-2.17, 7.86, 24.15], [2.21, 4.43, 24.47], [-0.0, 6.16, 6.78], [2.18, 7.58, 6.7], [-2.18, 4.73, 6.69], [2.17, 9.23, 8.76], [-0.0, 10.78, 8.84], [0.0, 7.68, 8.84], [-0.0, 6.16, 11.03], [2.18, 7.7, 11.0], [-2.18, 4.61, 11.0], [-2.18, 3.08, 13.2], [0.0, 10.77, 13.2], [0.0, 7.69, 13.2], [0.0, 6.16, 15.38], [2.18, 7.69, 15.38], [-2.18, 4.62, 15.38], [-2.18, 3.08, 17.55], [0.0, 10.77, 17.55], [0.0, 7.69, 17.55], [-0.0, 6.15, 19.71], [2.18, 7.69, 19.73], [-2.19, 4.61, 19.75], [2.17, 9.2, 21.94], [-0.05, 10.8, 22.01], [-0.07, 7.66, 21.9], [0.04, 6.03, 23.97], [2.22, 7.23, 23.55], [-2.2, 4.77, 23.86], [2.23, 9.04, 49.32], [-1.23, 4.99, 48.82], [1.2, 4.59, 48.77], [0.03, 8.91, 48.5], [-1.24, 1.86, 47.45], [1.23, 2.08, 47.55], [-0.02, 10.77, 46.79], [2.13, 5.84, 46.72], [-2.19, 5.93, 46.73], [0.0, 7.1, 46.67], [1.2, 3.82, 45.74], [-1.3, 3.84, 45.77], [-0.03, 8.91, 44.95], [-3.07, 6.82, 44.61], [3.01, 6.8, 44.59], [-2.21, 8.98, 43.74], [2.14, 8.98, 43.74], [3.01, 4.99, 42.89], [-3.06, 5.0, 42.9], [-0.03, 2.88, 42.55], [-1.28, 8.02, 41.68], [1.23, 8.04, 41.68], [-0.03, 4.67, 40.82], [-2.21, 5.9, 40.78], [2.15, 5.9, 40.78], [-0.03, 0.98, 40.75], [1.22, 9.94, 39.89], [-1.29, 9.92, 39.89], [-0.04, 2.77, 39.02], [1.28, 6.81, 38.67], [-1.36, 6.81, 38.67], [2.14, 8.98, 37.82], [-2.21, 8.98, 37.83], [-1.34, 4.99, 36.97], [1.29, 5.0, 36.98], [-0.03, 9.04, 36.63], [-1.28, 1.87, 35.77], [1.23, 1.88, 35.76], [-0.03, 10.83, 34.9], [2.15, 5.9, 34.87], [-2.21, 5.9, 34.86], [-0.03, 7.13, 34.83], [1.22, 3.78, 33.97], [-1.29, 3.76, 33.97], [-0.04, 8.93, 33.1], [-3.07, 6.81, 32.76], [3.0, 6.81, 32.75], [-2.21, 8.98, 31.91], [2.14, 8.98, 31.91], [3.01, 5.0, 31.03], [-3.08, 4.99, 31.04], [-0.03, 2.89, 30.7], [-1.34, 8.01, 29.84], [1.19, 7.99, 29.92], [0.01, 4.7, 28.96], [-2.2, 5.9, 28.93], [2.15, 5.98, 28.91], [0.0, 1.05, 28.84], [1.19, 9.71, 28.09], [-1.31, 9.95, 28.03], [0.16, 2.9, 27.07], [1.22, 7.28, 26.94], [-1.28, 6.84, 26.88], [-2.06, 8.93, 26.05]], "largest_force_eV_per_A": 0.015}, "notes_on_the_results": {"warnings": ["Alone, the slab of IrAs₃ has states deep in its gap, as a face that isn't fully reconstructed does. Its bare levels, the dipole and the work may therefore be far from a real surface's."]}, "run_times": ["structure search with the learned potential PET-MAD and D3 (118 atoms): 252 s on 16 vCPUs (AMD EPYC).", "r²SCAN+rVV10 potentials and edges of a bulk crystal in our DFT code, 2 runs (3 to 16 atoms): 7 to 10 s each on 16 vCPUs (AMD EPYC).", "HSE06 band edges of a bulk crystal in our DFT code, 2 runs (3 to 16 atoms): 6 to 31 s each on 16 vCPUs (AMD EPYC).", "r²SCAN+rVV10 relaxation of a slab in our DFT code, 5 runs (54 to 118 atoms): 26 to 513 s each on 16 vCPUs (AMD EPYC).", "r²SCAN+rVV10 single point of a slab in our DFT code, 5 runs (54 to 118 atoms): 27 to 237 s each on 16 vCPUs (AMD EPYC)."]}